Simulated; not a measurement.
{"film": "amorphous In–Ga–Zn oxide (In:Ga:Zn = 2:1:2)", "defect": "an oxygen vacancy", "series": "Oxygen vacancies in amorphous In–Ga–Zn oxide (In:Ga:Zn = 2:1:2), from site to site", "method": "Plane-wave PAW DFT in our DFT code, at the one k-point (¼, ¼, ¼) and at the film's own fixed lattice. r²SCAN found the structures, with the middle of a smooth cutoff at 330 eV in the searches and then at 540 eV. HSE06, DD-PBE0 and HISS are single points at those structures, at 510 eV. DD-PBE0 has 1/ε∞ = 0.265 of exact exchange, by the film's calculated ε∞, and HISS is a double range-separated hybrid. An even number of electrons was relaxed without spin, and then tested for a lower magnetic state in r²SCAN, but in the hybrids only at saddles with a narrow gap. \"HSE06, relaxed\" is no single point, but has each structure converged again in HSE06. At each charge DFT relaxed starting structures about the site, and for a full shell that stayed there a learned potential proposed more. The lowest form at the site was taken, which needn't be the lowest in the cell. Where hops were searched, it then settled, step by step, into any lower minimum that it reaches with its electrons kept, either over less than 0.2 eV or, if that minimum is no hop away, by a way no higher than its lowest hop. Values are for the settled form unless they say otherwise. A vacancy lies at that O site of the perfect film which is left over when all O are matched to those by the least movement, so it can move while trapped electrons stay on some of the same metals. An ionised one often settles at another site, and its main level then includes that move. Annealing, which wasn't done, would let an ionised one find lower sites and the glass close up further about it, and so raise its levels. A hop moves an O or H by over 1.5 Å to another site, or changes what an H is bonded to. It keeps any trapped electrons at every minimum and saddle on its way, and in r²SCAN has a barrier back of at least 0.15 eV. Its barrier is r²SCAN's highest saddle over the start, with no zero-point energy or correction for images. Where it has several, those within 0.1 eV of that one were tested too, and some lower ones, as where its prefactor is large. Its rate adds the waiting time over any of them that lengthens the wait by a quarter or more in some method. An untested one may still be the slowest. A rate is along that one way, and counts no time in any minimum but the start. A hop's end may fall further. A single hop may be undone, so these aren't the activation energies of diffusion. Climbing-image nudged elastic bands (NEBs) ran towards the likeliest neighbouring minima. A saddle was sought at each hump, and any that converged was relaxed down both sides, until saddles, or NEBs with no hump, joined the two ends, or a few rounds had run. The lowest hops found are given, with each sort of end in turn. Rates are from harmonic transition-state theory with quantum modes and no thermal expansion, times Skodje and Truhlar's tunnelling factor for a parabolic barrier. A prefactor is one saddle's rate divided by exp(−barrier/kT), so it includes the zero-point energy, which the barrier leaves out. Every method's rate has r²SCAN's prefactor, in which any other mode within 15 cm⁻¹ of zero counts as 15. The modes are the whole cell's, at the lower cutoff. Structures and charges are r²SCAN's. In, Ga and Zn count as bonded to O within 2.65, 2.35 and 2.5 Å, and to H within 2.45, 2.2 and 2.25. A bond to O is broken or made if it passes that by 0.15 Å on both sides. Coordinates are in Å from the O, the vacant site, the H or the middle of two H.", "film's_making": "The film is modelled by 7 cubic, periodic and stoichiometric cells of 161 atoms, with no surface and no hydrogen of their own. A learned potential cooled each from a melt, at 10 K/ps from 1,900 to 700 K, at no pressure. 1 more of this film's cells was dropped for beginning to crystallise. r²SCAN relaxed the cells to zero pressure, though a cube keeps a shear stress of about 1 GPa, and aged them: it put a vacancy (neutral, and +2) or a proton at each O, or a hydride beside each metal atom, relaxed, undid that and relaxed again, and kept any form that was over 0.04 eV lower with no O–O or metal–metal bond. A wider search can still find lower ones. A sputtered or ALD film isn't made so, and its structure may differ.", "known_errors": "At 34 sites r²SCAN's search was repeated with twice the effort and another seed. Of their 50 lowest barriers, 37 stayed within 0.05 eV. The rest moved by a median of 24%, and three several-fold, mostly as the defect began in another form. At the full cutoff and with opposite finite differences, 12 hops' r²SCAN prefactors moved by 0.08 of a decade (root mean square; 20%), but the harmonic approximation itself wasn't tested. Converged again in cells eight times as large, in r²SCAN at the lower cutoff, 61 barriers moved by 0.10 eV (root mean square; 12% of their mean), and most where the defect rearranges the film widely. Nine more had saddles whose filled level lay over r²SCAN's conduction edge or within 0.3 eV of it, and at least four of those ionised. Even with their electrons kept at the defect, the nine fell by 25% on average (17% in HSE06 at those structures), and two by over 75%. At the same structures, 31 r²SCAN barriers differed in VASP by 0.05 eV (root mean square; 6%). Against the RPA at the same structures, 36 barriers of defects with H were on average 12% lower in r²SCAN, and 7 to 8% in HSE06 and DD-PBE0, while HISS's scattered by 12%. For 24 of bare vacancies, the root mean square difference was 5% in HSE06 and DD-PBE0, 10% in r²SCAN and 14% in HISS. ", "lab_check": "We found no measured barrier or rate that is known to be this defect's, so these values are unchecked. Models of films' anneals and transistors' drift that were built on like calculations have missed their tests against measurements.", "cell": {"atoms": "In28 Ga14 Zn28 O91", "side_Å": 12.76, "film's_density_g/cm³": 6.03}, "site": "cell 5, site 157 (InGaZn), an O that was chosen at random, apart from its cell's others", "charges": [{"charge": "+2", "start": {"vacant_O_site_in_the_perfect_film,_which_isn't_the_chosen_one": {"its_metals_(and_how_many_O_each_has)": "Ga at 1.97 Å (5 O), In at 2.13 Å (7 O), In at 2.17 Å (5 O), Zn at 2.40 Å (5 O)", "Bader_charge_e": -1.3, "electron's_potential_energy_over_the_mean_at_O_eV": 0.61}}, "search": "27 relaxations at neighbouring places, 81 NEBs and 75 saddles, after pooling with another search in this cell", "hops": [{"hop": "the vacancy moves", "saddles_on_the_way": 1, "film's_change": {"furthest_move": "O by 1.76 Å", "move_over_0.5_Å": "9 O, 4 Zn and 2 In", "bonds_broken": "2 In–O, 2 Ga–O and 4 Zn–O", "bonds_made": "3 In–O, 1 Ga–O and 3 Zn–O"}, "saddle": {"its_unstable_mode_moves_most": "O", "moving_O's_metals": "Ga at 1.84 Å (4 O), In at 2.02 Å (4 O)", "atoms_within_3.5_Å_of_the_moving_O_xyz": "O 0.00 0.00 0.00; Ga 1.46 0.15 1.11; In -0.45 -0.57 -1.89; O 0.77 1.82 1.69; Zn -0.72 -1.58 2.10; Ga -1.03 1.57 2.05; In -0.23 2.69 -0.75; O -1.54 1.29 -2.01; O -1.95 -0.03 2.24; O 1.21 -1.05 2.52; O 3.06 0.24 0.32; O -1.91 2.44 0.64; O -1.81 -2.08 -1.79", "imaginary_wavenumber_cm⁻¹": 136}, "end": {"metals_about_the_emptied_site": "InGaZn"}, "end_over_the_start_eV": {"r²SCAN": 0.79, "HSE06": 0.74, "DD-PBE0": 0.71, "HISS": 0.59, "HSE06, relaxed": 0.77}, "barrier_eV": {"r²SCAN": 0.96, "HSE06": 0.91, "DD-PBE0": 0.89, "HISS": 0.79, "HSE06, relaxed": 0.94}, "barrier's_range_across_methods": {"eV": 0.17, "percent_of_their_mean": 19}, "zero-point_change_eV": 0.02, "rates": {"100 °C": {"prefactor_THz": 11.0, "log10_of_the_rate_per_second": {"r²SCAN": 0.1, "HSE06": 0.7, "DD-PBE0": 1.0, "HISS": 2.4, "HSE06, relaxed": 0.3}, "range_in_decades": 2.3}, "250 °C": {"prefactor_THz": 13.0, "log10_of_the_rate_per_second": {"r²SCAN": 3.9, "HSE06": 4.3, "DD-PBE0": 4.5, "HISS": 5.5, "HSE06, relaxed": 4.1}, "range_in_decades": 1.6}, "400 °C": {"prefactor_THz": 14.0, "log10_of_the_rate_per_second": {"r²SCAN": 6.0, "HSE06": 6.3, "DD-PBE0": 6.5, "HISS": 7.2, "HSE06, relaxed": 6.1}, "range_in_decades": 1.3}}}, {"hop": "the vacancy moves", "saddles_on_the_way": 2, "film's_change": {"furthest_move": "O by 2.03 Å", "move_over_0.5_Å": "5 O, 3 Zn and 3 In", "bonds_broken": "3 In–O, 3 Ga–O and 3 Zn–O", "bonds_made": "2 In–O, 1 Ga–O and 3 Zn–O"}, "saddle": {"its_unstable_mode_moves_most": "O", "moving_O's_metals": "In at 2.02 Å (6 O), In at 2.06 Å (5 O)", "atoms_within_3.5_Å_of_the_moving_O_xyz": "O 0.00 0.00 0.00; In -0.42 1.87 0.63; In -0.15 -2.05 -0.07; Ga 1.15 -0.66 2.39; O 0.21 0.93 2.73; O 0.01 -2.05 2.06; O 1.00 -2.08 -1.80; O 0.07 2.63 -1.33; Ga 2.00 -0.60 -2.18; O 2.99 0.62 -1.10; O 2.74 -0.93 1.55; O 0.89 0.61 -3.11; Zn -0.82 1.66 -2.72; Zn 1.93 2.19 -1.56; O -2.39 1.49 1.86; O 1.32 3.06 1.05; Zn 3.27 0.84 0.92", "imaginary_wavenumber_cm⁻¹": 108}, "end": {"metals_about_the_emptied_site": "In3Zn"}, "end_over_the_start_eV": {"r²SCAN": 1.51, "HSE06": 1.26, "DD-PBE0": 1.21, "HISS": 0.82, "HSE06, relaxed": 1.27}, "barrier_eV": {"r²SCAN": 1.69, "HSE06": 1.41, "DD-PBE0": 1.36, "HISS": 0.89, "HSE06, relaxed": 1.42}, "barrier's_range_across_methods": {"eV": 0.8, "percent_of_their_mean": 59}, "zero-point_change_eV": 0.16, "rates": {"100 °C": {"prefactor_THz": 0.18, "log10_of_the_rate_per_second": {"r²SCAN": -11.6, "HSE06": -7.8, "DD-PBE0": -7.1, "HISS": -0.8, "HSE06, relaxed": -7.9}, "range_in_decades": 10.7}, "250 °C": {"prefactor_THz": 0.45, "log10_of_the_rate_per_second": {"r²SCAN": -4.6, "HSE06": -1.9, "DD-PBE0": -1.4, "HISS": 3.1, "HSE06, relaxed": -2.0}, "range_in_decades": 7.7}, "400 °C": {"prefactor_THz": 0.67, "log10_of_the_rate_per_second": {"r²SCAN": -0.8, "HSE06": 1.3, "DD-PBE0": 1.7, "HISS": 5.1, "HSE06, relaxed": 1.2}, "range_in_decades": 6.0}}}, {"hop": "the vacancy moves", "saddles_on_the_way": 1, "film's_change": {"furthest_move": "O by 2.82 Å", "move_over_0.5_Å": "6 O, 4 Zn and 2 In", "bonds_broken": "1 In–O, 3 Ga–O and 5 Zn–O", "bonds_made": "1 In–O, 1 Ga–O and 4 Zn–O"}, "saddle": {"its_unstable_mode_moves_most": "O", "moving_O's_metals": "Ga at 2.04 Å (5 O), In at 2.04 Å (4 O)", "atoms_within_3.5_Å_of_the_moving_O_xyz": "O 0.00 0.00 0.00; Ga 0.28 -0.35 1.99; In -1.71 -1.11 -0.10; Ga 1.55 -0.38 -1.93; In -1.41 2.17 0.62; O -1.11 -1.57 1.91; O 2.11 -0.47 1.73; O 2.35 1.09 -1.06; O -0.71 1.22 2.53; O 0.20 0.65 -2.84; O -2.82 0.72 -0.44; Zn 2.50 1.33 0.95; Zn 0.88 2.32 -1.74; O -0.96 2.77 -1.36; O 2.51 -1.96 -1.24", "imaginary_wavenumber_cm⁻¹": 125}, "end": {"metals_about_the_emptied_site": "InGaZn"}, "end_over_the_start_eV": {"r²SCAN": 1.58, "HSE06": 1.47, "DD-PBE0": 1.45, "HISS": 1.3, "HSE06, relaxed": 1.49}, "barrier_eV": {"r²SCAN": 1.75, "HSE06": 1.69, "DD-PBE0": 1.69, "HISS": 1.6, "HSE06, relaxed": 1.72}, "barrier's_range_across_methods": {"eV": 0.15, "percent_of_their_mean": 9}, "zero-point_change_eV": 0.06, "rates": {"100 °C": {"prefactor_THz": 0.27, "log10_of_the_rate_per_second": {"r²SCAN": -12.2, "HSE06": -11.4, "DD-PBE0": -11.4, "HISS": -10.2, "HSE06, relaxed": -11.8}, "range_in_decades": 2.0}, "250 °C": {"prefactor_THz": 0.36, "log10_of_the_rate_per_second": {"r²SCAN": -5.3, "HSE06": -4.7, "DD-PBE0": -4.7, "HISS": -3.9, "HSE06, relaxed": -5.0}, "range_in_decades": 1.4}, "400 °C": {"prefactor_THz": 0.42, "log10_of_the_rate_per_second": {"r²SCAN": -1.5, "HSE06": -1.1, "DD-PBE0": -1.0, "HISS": -0.4, "HSE06, relaxed": -1.3}, "range_in_decades": 1.1}}}]}, {"charge": "0", "start": {"vacant_O_site_in_the_perfect_film": {"its_metals_(and_how_many_O_each_has)": "Ga at 1.80 Å (4 O), Zn at 1.96 Å (4 O), In at 2.10 Å (5 O)", "Bader_charge_e": -1.29, "electron's_potential_energy_over_the_mean_at_O_eV": -0.21}, "trapped_electrons": {"in_a_bond_whose_level_is_mixed_with_r²SCAN's_highest_valence_state,_or_lies_under_it": "In with 3 O (and gains 0.50 e), Ga with 3 O (and gains 0.58 e)", "closest_of_those_metals": "In–Ga at 2.74 Å, against 3.42 in the perfect film"}}, "search": "14 relaxations at neighbouring places, 21 NEBs and 19 saddles", "ionising": "It can give electrons to the conduction band. In r²SCAN the lowest such way found has its top 0.73 eV over the start. That is only an upper bound, and has no rate, since the band lies well over its true edge at this k-point. That way is lower than any hop that was found at this charge, so in r²SCAN it would probably ionise first.", "hops": [{"hop": "the O about it rearrange, while its electrons stay on the same two metals", "saddles_on_the_way": 1, "film's_change": {"furthest_move": "O by 2.02 Å", "move_over_0.5_Å": "4 O, 3 In and 1 Zn", "bonds_broken": "6 In–O, 3 Ga–O and 1 Zn–O", "bonds_made": "3 In–O and 2 Zn–O"}, "saddle": {"its_unstable_mode_moves_most": "O", "moving_O's_metals": "Ga at 1.78 Å (4 O), In at 2.07 Å (5 O)", "atoms_within_3.5_Å_of_the_moving_O_xyz": "O 0.00 0.00 0.00; Ga -1.71 0.38 0.34; In 1.59 -0.10 1.33; O 1.88 -1.79 0.04; O -2.42 -0.67 -1.04; In 2.17 -0.77 -1.73; O 0.26 0.50 2.85; O -1.95 2.21 0.17; O 2.50 1.58 0.43; Zn 1.93 1.92 -1.36; O -2.52 -0.10 2.00; In -1.72 -2.68 -1.16; In -1.07 -1.10 3.06; Zn -1.13 2.95 -1.38; Ga 0.54 0.80 -3.34", "imaginary_wavenumber_cm⁻¹": 88}, "end": {"trapped_electrons": {"of_the_highest_filled_level": "Ga with 3 O has 17% (and gains 0.67 e), In with 4 O has 9% (and gains 0.36 e), Zn with 4 O has 7% (and gains 0.13 e)", "closest_of_those_metals": "Ga–Zn at 2.60 Å, against 2.95 in the perfect film"}, "metals_about_the_emptied_site": "In3Ga"}, "end_over_the_start_eV": {"r²SCAN": 0.99, "HSE06": 0.88, "DD-PBE0": 0.87, "HISS": 0.75, "HSE06, relaxed": 0.86}, "barrier_eV": {"r²SCAN": 1.17, "HSE06": 1.12, "DD-PBE0": 1.12, "HISS": 1.04, "HSE06, relaxed": 1.12}, "barrier's_range_across_methods": {"eV": 0.12, "percent_of_their_mean": 11}, "zero-point_change_eV": 0.01, "rates": {"100 °C": {"prefactor_THz": 34.0, "log10_of_the_rate_per_second": {"r²SCAN": -2.3, "HSE06": -1.6, "DD-PBE0": -1.6, "HISS": -0.6, "HSE06, relaxed": -1.6}, "range_in_decades": 1.7}, "250 °C": {"prefactor_THz": 39.0, "log10_of_the_rate_per_second": {"r²SCAN": 2.3, "HSE06": 2.8, "DD-PBE0": 2.8, "HISS": 3.5, "HSE06, relaxed": 2.8}, "range_in_decades": 1.2}, "400 °C": {"prefactor_THz": 42.0, "log10_of_the_rate_per_second": {"r²SCAN": 4.9, "HSE06": 5.2, "DD-PBE0": 5.3, "HISS": 5.8, "HSE06, relaxed": 5.3}, "range_in_decades": 0.9}}}], "notes": ["Its first way out only rearranged the O about it, while its electrons stayed on the same two metals. The search went on past such minima, and counted them as its own site."]}], "note_on_the_runs": "A run of rough relaxations has up to four, with the time of all and the steps of the longest.", "run_times": ["rough r²SCAN relaxations of a search, in our DFT code, 12 runs (160 atoms): 86 to 532 s each on 8 vCPUs (AMD EPYC).", "rough r²SCAN bands, with their saddles and descents, in our DFT code, 98 runs (160 atoms): 135 to 1,564 s each on 8 vCPUs (AMD EPYC, AMD EPYC 9755, Intel Xeon).", "a rough r²SCAN saddle and its descents, in our DFT code (160 atoms): 367 s on 4 vCPUs (AMD EPYC).", "rough r²SCAN relaxations of a search, in our DFT code, 3 runs (160 atoms): 408 to 812 s each on 4 vCPUs (AMD EPYC, AMD EPYC 9755).", "r²SCAN saddle search and single point, in our DFT code, 5 runs (160 atoms): 285 to 483 s each on 8 vCPUs (AMD EPYC, AMD EPYC 9755).", "single points in HSE06, DD-PBE0, HISS, with the search for lower states, in our DFT code, 6 runs (160 atoms): 37 to 49 s each on one H100.", "HSE06 saddle search and single point, in our DFT code, 3 runs (160 atoms): 28 to 34 s each on one H100.", "r²SCAN relaxation and single point, in our DFT code, 4 runs (160 atoms): 253 to 393 s each on 8 vCPUs (AMD EPYC, AMD EPYC 9755, Intel Xeon).", "single points in HSE06, DD-PBE0, HISS, with the search for lower states, in our DFT code, 2 runs (160 atoms): 42 to 44 s each on one H200.", "HSE06 relaxation and single point, in our DFT code (160 atoms): 20 s on one H200.", "the whole cell's rough r²SCAN force constants, by finite differences, in our DFT code, 7 runs (160 atoms): 156 to 201 s each on one H100.", "HSE06 relaxation and single point, in our DFT code, 3 runs (160 atoms): 22 to 32 s each on one H100.", "rough r²SCAN bands, with their saddles and descents, in our DFT code, 4 runs (160 atoms): 11 to 25 s each on one H100.", "HSE06 saddle search and single point, in our DFT code (160 atoms): 26 s on one H200.", "the whole cell's rough r²SCAN force constants, by finite differences, in our DFT code, 2 runs (160 atoms): 145 to 155 s each on one H200.", "single points in r²SCAN, HSE06, DD-PBE0, HISS, with the search for lower states, in our DFT code, 5 runs (160 atoms): 38 to 58 s each on one H100."]}